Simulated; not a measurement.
{"material": "P-3m1 La₂O₃(0001) on R-3m Bi₂Te₃(0001)", "family": "junctions of semiconductors and insulators", "design": {"substrate": "Bi2Te3", "film": "La2O3", "fit": 1}, "method": "One abrupt interface between two stoichiometric slabs in vacuum, at 0 K, with the film strained to the substrate. Indices are on the axes of each space group's standard setting. Each crystal was relaxed beforehand in r²SCAN+rVV10 in VASP. The learned potential PET-MAD ranked its faces and endings, and with D3 chose the arrangement, and but for magnetic metals and some other magnets set the film's thinning and inner displacements and each slab's far face, which DFT holds as they are. r²SCAN+rVV10 in our DFT code (PAW, 480 eV, dipole correction) relaxed up to 6 Å on each side of the interface, and the same atoms of each slab alone, for up to three pairs of endings. The values are those of the pair with the highest work of separation less the cost of its two cuts, which is the potential's less what the bare slabs gain in DFT. Band edges are those of the unstrained bulk crystals in HSE06, plus any spin–orbit shift, lined up by the atoms' potentials in each slab's middle, and followed to the interface along any field there. The spin–orbit shifts of Bi₂Te₃ are HSE06's own, on that build. They're how far the whole zone's edges move, against the mean potential, when the coupling is turned on. The spin–orbit shifts of La₂O₃ are from r²SCAN in VASP.", "check_against_measurements": {"summary": "The valence offsets were compared with published measurements on 103 pairs, whatever face was measured, and the conduction offsets on 40, many of them derived from measured gaps. They were 0.91 and 0.93 eV off (root mean square). Half of the valence offsets were within 0.38 eV, but 19 missed by over 1 eV, and the worst by 3.9 eV. Sorted afterwards, those with a face that is said to be made neutral by a partly filled plane, or with a warning of a field, did no better than predicting no change, and those with a gap of over 6 eV were about 1.2 eV off. The work and the dipole are unchecked. About a fifth of the library was added after this comparison: most of its magnets, ordered alloys and semimetals, every crystal of over 24 atoms, and those with Pr, Nd or a noble gas.", "properties": {"valence offset": {"bar": "missed, with a mean error in a change of 0.92 eV, against a bar of 0.35 and 1.76 for predicting no change", "least_change_taken_as_resolved": "0.95 eV"}, "conduction offset": {"bar": "missed, with a mean error in a change of 0.70 eV, against a bar of 0.35 and 1.42 for predicting no change", "least_change_taken_as_resolved": "0.95 eV"}}}, "known_limit": "Our DFT code often warns that a k-mesh, which is shifted off Γ, lacks the crystal's symmetry. For 107 bulk crystals with that warning, the HSE06 gaps were within 0.1 eV of VASP's. Its effect on the slabs is untested.", "warnings": ["Nothing tests how far the two crystals would react in time, or whether this interface could be grown. Other faces, endings or oxygen contents can give very different values."], "caution": "Some of these results are doubtful; see the notes after them.", "substrate": {"formula": "Bi2Te3", "space_group": "R-3m", "lattice_lengths_A": [4.393, 4.393, 31.582], "face": "(0001)", "cells_in_the_ending": 1, "outer_planes_before_relaxing": "Te, Bi at 1.7 Å", "on_the_relaxed_bare_face": "each element's outermost atom lies at a depth of 0.0 Å for Te and 1.7 Å for Bi", "hse06_gap_eV": 0.08, "r2scan_rvv10_gap_without_spin_orbit_coupling_eV": 0.72, "spin_orbit_coupling_included": true, "bare_ionisation_energy_eV": 5.29, "bare_electron_affinity_eV": 5.21}, "film": {"formula": "La2O3", "space_group": "P-3m1", "lattice_lengths_A": [3.924, 3.924, 6.077], "face": "(0001)", "cells_in_the_ending": 1, "outer_planes_before_relaxing": "O, La at 0.7 Å, O at 2.1 Å", "on_the_relaxed_bare_face": "each element's outermost atom lies at a depth of 0.0 Å for O and 0.7 Å for La", "note": "The lattice lengths are the unstrained crystal's, and the bare levels the strained film's.", "hse06_gap_eV": 5.27, "r2scan_rvv10_gap_without_spin_orbit_coupling_eV": 4.18, "spin_orbit_coupling_included": true, "bare_ionisation_energy_eV": 6.72, "bare_electron_affinity_eV": 1.44}, "fit": "4 cells of La₂O₃(0001) on 3 of Bi₂Te₃(0001), with [2-1-10] along [10-10], in 50.1 Å² and 105 atoms; the film is strained by −3.0% and −3.0% in the plane and +3.9% along its normal", "values": {"valence_offset_eV": -1.44, "conduction_offset_eV": 3.75, "work_of_separation_J_per_m2": 0.29, "shortest_distance_across_A": 3.24, "interface_dipole_eV": -0.02, "alignment": "straddling (type I), with the lower conduction edge in Bi₂Te₃ and the higher valence edge in Bi₂Te₃"}, "standard_errors": {}, "definitions": {"valence_offset_eV": "The film's valence edge less the substrate's.", "conduction_offset_eV": "The film's conduction edge less the substrate's.", "work_of_separation_J_per_m2": "The energy to part the interface into two relaxed slabs, with the film still strained.", "shortest_distance_across_A": "The shortest distance between an atom of the substrate and one of the film.", "interface_dipole_eV": "How far joining raises the film's levels against the substrate's, from where a common vacuum level puts them."}, "search": ["the learned potential PET-MAD, with D3's dispersion, relaxed 32 placings, and has a work of separation of 0.41 J/m² for this one", "Bi₂Te₃ ends, before relaxing and in one cell of its face, in Te, Bi at 1.7 Å", "La₂O₃ ends, before relaxing and in one cell of its face, in O, La at 0.7 Å, O at 2.1 Å"], "other_endings": [], "bonding": "shortest distance across 3.24 Å (O–Te, the film's atom first); contacts within 1.17 times their covalent radii and 0.7 Å of both atoms' shortest: La–Te 4.0 per nm² at 3.80–3.81 Å", "structure": {"cell_A": [[0.0, 7.609, 0.0], [-6.59, -3.805, 0.0], [0.0, 0.0, 64.0]], "symbols": "Te Bi Te Bi Te Te Bi Te Bi Te Te Bi Te Bi Te Te Bi Te Bi Te Te Bi Te Bi Te Te Bi Te Bi Te Te Bi Te Bi Te Te Bi Te Bi Te Te Bi Te Bi Te O La O La O O La O La O O La O La O O La O La O O La O La O O La O La O O La O La O O La O La O O La O La O O La O La O O La O La O O La O La O", "substrate_atoms": 45, "positions_from_the_learned_potential_A": [[-4.39, 0.0, 7.69], [-2.19, 1.27, 9.4], [-4.39, 2.54, 11.46], [-4.39, 0.0, 13.5], [-2.2, 1.27, 15.22], [-4.39, 2.54, 18.23], [-2.2, 3.8, 19.95], [-2.2, 1.27, 21.99], [-4.39, 2.54, 24.03], [-2.2, 3.8, 25.75], [-2.2, 1.27, 28.76], [-4.39, 2.54, 30.48], [-4.37, -0.01, 32.55], [-2.2, 1.25, 34.58], [-4.43, 2.49, 36.26], [-6.58, -3.8, 7.69], [-4.39, -2.53, 9.4], [-6.59, -1.26, 11.46], [-6.59, -3.8, 13.5], [-4.39, -2.54, 15.22], [-6.59, -1.27, 18.23], [-4.39, -0.0, 19.95], [-4.39, -2.54, 21.99], [-6.59, -1.27, 24.03], [-4.39, -0.0, 25.75], [-4.39, -2.54, 28.76], [-0.0, 2.54, 30.48], [-6.59, -3.79, 32.54], [-4.41, -2.53, 34.56], [-0.01, 2.58, 36.3], [-2.19, 3.81, 7.69], [-6.58, 1.27, 9.4], [-2.19, -1.26, 11.46], [-2.2, 3.8, 13.5], [-0.0, 5.07, 15.22], [-2.2, -1.27, 18.23], [-0.0, -0.0, 19.95], [-0.0, 5.07, 21.99], [-2.2, -1.27, 24.03], [-0.0, -0.0, 25.75], [-6.59, 1.27, 28.76], [-2.2, -1.27, 30.48], [-2.24, 3.8, 32.54], [-0.01, 5.06, 34.58], [-2.17, 6.34, 36.28], [-1.48, 3.35, 56.31], [-0.39, 1.45, 55.6], [-2.58, 1.45, 54.02], [-1.48, 3.35, 52.47], [-0.38, 1.45, 51.75], [-1.48, 3.35, 49.98], [-0.38, 1.45, 49.27], [-2.58, 1.45, 47.72], [-1.48, 3.35, 46.16], [-0.39, 1.45, 45.45], [-1.48, 3.35, 43.69], [-0.39, 1.45, 42.95], [-2.58, 1.46, 41.44], [-1.45, 3.34, 39.84], [-0.39, 1.39, 39.22], [-1.48, -0.45, 56.31], [-0.39, 5.25, 55.6], [-2.58, 5.26, 54.02], [-1.48, -0.45, 52.47], [-0.38, 5.25, 51.75], [-1.48, -0.45, 49.98], [-0.38, 5.26, 49.27], [-2.58, 5.25, 47.72], [-1.48, -0.45, 46.16], [-0.39, 5.25, 45.45], [-1.48, -0.45, 43.7], [-0.38, 5.26, 42.96], [-2.56, 5.29, 41.43], [-1.5, -0.49, 39.83], [-0.37, 5.24, 39.16], [-4.78, 1.45, 56.31], [-3.68, -0.45, 55.6], [-5.87, -0.45, 54.02], [-4.78, 1.45, 52.47], [-3.68, -0.45, 51.75], [-4.78, 1.45, 49.98], [-3.68, -0.45, 49.27], [-5.87, -0.45, 47.72], [-4.78, 1.45, 46.16], [-3.68, -0.45, 45.45], [-4.78, 1.45, 43.69], [-3.68, -0.45, 42.95], [-5.88, -0.46, 41.42], [-4.77, 1.48, 39.81], [-3.71, -0.44, 39.17], [-4.78, -2.35, 56.31], [-3.68, 3.35, 55.6], [-5.87, 3.36, 54.02], [-4.78, -2.36, 52.47], [-3.68, 3.35, 51.75], [-4.78, -2.35, 49.98], [-3.68, 3.35, 49.27], [-5.87, 3.35, 47.72], [-4.78, -2.35, 46.16], [-3.68, 3.35, 45.45], [-4.78, -2.35, 43.68], [-3.68, 3.35, 42.95], [-5.87, 3.33, 41.44], [-4.78, -2.34, 39.85], [-3.64, 3.4, 39.22]], "relaxed_positions_A": [[-4.39, 0.0, 7.69], [-2.19, 1.27, 9.4], [-4.39, 2.54, 11.46], [-4.39, 0.0, 13.5], [-2.2, 1.27, 15.22], [-4.39, 2.54, 18.23], [-2.2, 3.8, 19.95], [-2.2, 1.27, 21.99], [-4.39, 2.54, 24.03], [-2.2, 3.8, 25.75], [-2.2, 1.27, 28.76], [-4.39, 2.54, 30.48], [-4.38, -0.02, 32.52], [-2.2, 1.26, 34.57], [-4.43, 2.51, 36.25], [-6.58, -3.8, 7.69], [-4.39, -2.53, 9.4], [-6.59, -1.26, 11.46], [-6.59, -3.8, 13.5], [-4.39, -2.54, 15.22], [-6.59, -1.27, 18.23], [-4.39, 0.0, 19.95], [-4.39, -2.54, 21.99], [-6.59, -1.27, 24.03], [-4.39, 0.0, 25.75], [-4.39, -2.54, 28.76], [0.0, 2.54, 30.48], [-6.59, -3.78, 32.52], [-4.4, -2.52, 34.55], [-0.0, 2.58, 36.26], [-2.19, 3.81, 7.69], [-6.58, 1.27, 9.4], [-2.19, -1.26, 11.46], [-2.2, 3.8, 13.5], [0.0, 5.07, 15.22], [-2.2, -1.27, 18.23], [0.0, 0.0, 19.95], [0.0, 5.07, 21.99], [-2.2, -1.27, 24.03], [0.0, 0.0, 25.75], [-6.59, 1.27, 28.76], [-2.2, -1.27, 30.48], [-2.22, 3.8, 32.52], [0.0, 5.07, 34.55], [-2.17, 6.33, 36.26], [-1.48, 3.35, 56.38], [-0.38, 1.45, 55.68], [-2.57, 1.45, 54.1], [-1.48, 3.35, 52.55], [-0.38, 1.45, 51.83], [-1.48, 3.35, 50.06], [-0.38, 1.45, 49.35], [-2.57, 1.45, 47.79], [-1.48, 3.35, 46.24], [-0.38, 1.45, 45.53], [-1.47, 3.35, 43.74], [-0.38, 1.44, 43.03], [-2.58, 1.45, 41.49], [-1.45, 3.34, 39.93], [-0.38, 1.41, 39.26], [-1.48, -0.45, 56.38], [-0.38, 5.25, 55.68], [-2.57, 5.26, 54.1], [-1.48, -0.46, 52.55], [-0.38, 5.25, 51.83], [-1.48, -0.45, 50.06], [-0.38, 5.25, 49.35], [-2.57, 5.25, 47.79], [-1.48, -0.45, 46.24], [-0.38, 5.25, 45.53], [-1.48, -0.45, 43.75], [-0.38, 5.25, 43.03], [-2.56, 5.27, 41.48], [-1.49, -0.48, 39.91], [-0.36, 5.24, 39.22], [-4.77, 1.45, 56.38], [-3.67, -0.45, 55.68], [-5.86, -0.45, 54.1], [-4.77, 1.45, 52.55], [-3.67, -0.45, 51.83], [-4.77, 1.45, 50.06], [-3.67, -0.45, 49.35], [-5.87, -0.46, 47.79], [-4.77, 1.45, 46.24], [-3.67, -0.45, 45.53], [-4.77, 1.45, 43.75], [-3.67, -0.45, 43.03], [-5.87, -0.45, 41.48], [-4.77, 1.47, 39.9], [-3.7, -0.44, 39.23], [-4.77, -2.36, 56.38], [-3.67, 3.35, 55.68], [-5.86, 3.35, 54.1], [-4.77, -2.36, 52.55], [-3.67, 3.35, 51.83], [-4.77, -2.36, 50.06], [-3.67, 3.35, 49.35], [-5.87, 3.35, 47.79], [-4.77, -2.36, 46.24], [-3.67, 3.35, 45.53], [-4.77, -2.36, 43.73], [-3.67, 3.35, 43.02], [-5.87, 3.33, 41.48], [-4.77, -2.35, 39.94], [-3.64, 3.39, 39.27]], "largest_force_eV_per_A": 0.062}, "notes_on_the_results": {"warnings": ["Spin–orbit coupling may close or invert Bi₂Te₃'s gap, so its edges may be out by a few tenths of an eV.", "In the slab of La₂O₃, the elements' potentials have shifted from the bulk's by amounts that differ by 0.31 eV, and their mean places its edges.", "The comparison with measurements had no search of the whole zone, and took every spin–orbit shift from r²SCAN, so it doesn't test how the edges of Bi₂Te₃ are found here."]}, "run_times": ["structure search with the learned potential PET-MAD and D3 (105 atoms): 106 s on 16 vCPUs (AMD EPYC).", "r²SCAN+rVV10 potentials and edges of a bulk crystal in our DFT code, 2 runs (5 atoms): 6 to 7 s each on 16 vCPUs (AMD EPYC).", "HSE06 band edges of a bulk crystal in our DFT code, 2 runs (5 atoms): 7 to 10 s each on 16 vCPUs (AMD EPYC).", "r²SCAN+rVV10 relaxation of a slab in our DFT code, 3 runs (45 to 105 atoms): 47 to 857 s each on 16 vCPUs (AMD EPYC).", "r²SCAN+rVV10 single point of a slab in our DFT code, 3 runs (45 to 105 atoms): 60 to 732 s each on 16 vCPUs (AMD EPYC, Intel Xeon).", "HSE06 band edges of Bi₂Te₃, at listed points and over the zone, in our DFT code (5 atoms): 14 s on 16 vCPUs (AMD EPYC).", "HSE06 band edges of Bi₂Te₃ over the zone, without and with spin–orbit coupling, each started from r²SCAN, in our DFT code (5 atoms): 174 s on 16 vCPUs (Intel Xeon).", "HSE06 band edges of La₂O₃, at listed points and over the zone, in our DFT code (5 atoms): 16 s on 16 vCPUs (Intel Xeon)."]}